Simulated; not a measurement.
{"material": "I4mm BaSrTi₂O₆(110) [perovskite (100)] on I4/mmm Sr₃Ti₂O₇(001)", "family": "junctions of semiconductors and insulators", "design": {"substrate": "Sr3Ti2O7", "film": "BaSrTi2O6", "fit": 1}, "method": "One abrupt interface between two stoichiometric slabs in vacuum, at 0 K, with the film strained to the substrate. Indices are on the axes of each space group's standard setting. Each crystal was relaxed beforehand in r²SCAN+rVV10 in VASP. The learned potential PET-MAD ranked its faces and endings, and with D3 chose the arrangement, and but for magnetic metals and some other magnets set the film's thinning and inner displacements and each slab's far face, which DFT holds as they are. r²SCAN+rVV10 in our DFT code (PAW, 480 eV, dipole correction) relaxed up to 6 Å on each side of the interface, and the same atoms of each slab alone, for up to three pairs of endings. The values are those of the pair with the highest work of separation less the cost of its two cuts, which is the potential's less what the bare slabs gain in DFT. Band edges are those of the unstrained bulk crystals in HSE06, plus any spin–orbit shift from r²SCAN in VASP, lined up by the atoms' potentials in each slab's middle, and followed to the interface along any field there.", "check_against_measurements": {"summary": "The valence offsets were compared with published measurements on 103 pairs, whatever face was measured, and the conduction offsets on 40, many of them derived from measured gaps. They were 0.91 and 0.93 eV off (root mean square). Half of the valence offsets were within 0.38 eV, but 19 missed by over 1 eV, and the worst by 3.9 eV. Sorted afterwards, those with a face that is said to be made neutral by a partly filled plane, or with a warning of a field, did no better than predicting no change, and those with a gap of over 6 eV were about 1.2 eV off. The work and the dipole are unchecked. About a fifth of the library was added after this comparison: most of its magnets, ordered alloys and semimetals, every crystal of over 24 atoms, and those with Pr, Nd or a noble gas.", "properties": {"valence offset": {"bar": "missed, with a mean error in a change of 0.92 eV, against a bar of 0.35 and 1.76 for predicting no change", "least_change_taken_as_resolved": "0.95 eV"}, "conduction offset": {"bar": "missed, with a mean error in a change of 0.70 eV, against a bar of 0.35 and 1.42 for predicting no change", "least_change_taken_as_resolved": "0.95 eV"}}}, "known_limit": "Our DFT code often warns that a k-mesh, which is shifted off Γ, lacks the crystal's symmetry. For 107 bulk crystals with that warning, the HSE06 gaps were within 0.1 eV of VASP's. Its effect on the slabs is untested.", "warnings": ["BaSrTi₂O₆ is a small ordered cell, which stands for a crystal whose mixed atoms are usually disordered. Its gap and band edges may differ from a random one's by a few tenths of an eV.", "Nothing tests how far the two crystals would react in time, or whether this interface could be grown. Other faces, endings or oxygen contents can give very different values."], "caution": "Some of these results are doubtful; see the notes after them.", "substrate": {"formula": "Sr3Ti2O7", "space_group": "I4/mmm", "lattice_lengths_A": [3.896, 3.896, 20.329], "face": "(001)", "cells_in_the_ending": 1, "outer_planes_before_relaxing": "SrO, TiO₂ at 2.0 Å", "on_the_relaxed_bare_face": "each element's outermost atom lies at a depth of 0.0 Å for O, 0.2 Å for Sr and 1.9 Å for Ti", "hse06_gap_eV": 3.45, "r2scan_rvv10_gap_without_spin_orbit_coupling_eV": 2.35, "spin_orbit_coupling_included": true, "bare_ionisation_energy_eV": 4.77, "bare_electron_affinity_eV": 1.31}, "film": {"formula": "BaSrTi2O6", "space_group": "I4mm", "lattice_lengths_A": [5.577, 5.577, 7.928], "face": "(110)", "cells_in_the_ending": 1, "outer_planes_before_relaxing": "Ti₂O₄, BaSrO₂ at 2.0 Å", "on_the_relaxed_bare_face": "each element's outermost atom lies at a depth of 0.0 Å for O, 0.1 Å for Ti, 1.8 Å for Sr and 1.9 Å for Ba", "note": "The lattice lengths are the unstrained crystal's, and the bare levels the strained film's.", "hse06_gap_eV": 3.31, "r2scan_rvv10_gap_without_spin_orbit_coupling_eV": 2.23, "spin_orbit_coupling_included": true, "bare_ionisation_energy_eV": 7.34, "bare_electron_affinity_eV": 4.04}, "fit": "1 cell of BaSrTi₂O₆(110) on 2 of Sr₃Ti₂O₇(001), with [1-1-1] along [1-10], in 30.4 Å² and 98 atoms; the film is strained by −1.2% and −1.7% in the plane and +2.3% along its normal", "values": {"valence_offset_eV": 0.32, "conduction_offset_eV": 0.17, "work_of_separation_J_per_m2": 2.94, "shortest_distance_across_A": 1.94, "interface_dipole_eV": 2.9, "alignment": "staggered (type II), with the lower conduction edge in Sr₃Ti₂O₇ and the higher valence edge in BaSrTi₂O₆"}, "standard_errors": {}, "definitions": {"valence_offset_eV": "The film's valence edge less the substrate's.", "conduction_offset_eV": "The film's conduction edge less the substrate's.", "work_of_separation_J_per_m2": "The energy to part the interface into two relaxed slabs, with the film still strained.", "shortest_distance_across_A": "The shortest distance between an atom of the substrate and one of the film.", "interface_dipole_eV": "How far joining raises the film's levels against the substrate's, from where a common vacuum level puts them."}, "search": ["the learned potential PET-MAD, with D3's dispersion, relaxed 32 placings of 2 pairs of endings, and has a work of separation of 2.97 J/m² for this one", "Sr₃Ti₂O₇ ends, before relaxing and in one cell of its face, in SrO, TiO₂ at 2.0 Å", "BaSrTi₂O₆ ends, before relaxing and in one cell of its face, in Ti₂O₄, BaSrO₂ at 2.0 Å", "BaSrTi₂O₆'s indices are on its ordered cell's axes, and its (110) is the (100) face of its parent perovskite"], "other_endings": ["in the same DFT with BaSrTi₂O₆ ending in BaSrO₂, Ti₂O₄ at 2.0 Å, which ranks 1.44 J/m² behind: valence offset +0.24 eV, conduction offset +0.09 eV, dipole −0.43 eV and work of separation 1.49 J/m², with a bare ionisation energy of 4.10 eV for BaSrTi₂O₆ and Sr–O nearest across (its joined cell's furthest atom, of Sr, moved 0.27 Å)"], "bonding": "shortest distance across 1.94 Å (Ti–O, the film's atom first); contacts within 1.17 times their covalent radii and 0.7 Å of both atoms' shortest: Ti–O 6.6 per nm² at 1.94–1.95 Å, O–Sr 26.4 per nm² at 2.71–2.77 Å", "structure": {"cell_A": [[3.896, 3.896, 0.0], [-3.896, 3.896, 0.0], [0.0, 0.0, 51.2]], "symbols": "O Sr Ti O O Sr O O O Ti Sr O O Sr Ti O O Sr O O O Ti Sr O O Sr Ti O O Sr O O O Ti Sr O O Sr Ti O O Sr O O O Ti Sr O Ba Sr O O O Ti Ti O O O Ba Sr O O O Ti Ti O O O Ba Sr O O O Ti Ti O O O Ba Sr O O O Ti Ti O O O Ba Sr O O O Ti Ti O O O", "substrate_atoms": 48, "positions_from_the_learned_potential_A": [[3.89, 3.89, 6.67], [-1.94, 5.85, 6.87], [-3.89, 3.9, 8.58], [-0.0, 5.84, 8.62], [1.95, 3.89, 8.62], [-1.94, 5.85, 10.6], [3.89, 3.89, 10.59], [0.0, 1.95, 12.53], [-1.95, 3.9, 12.53], [0.0, 0.0, 12.55], [1.95, 1.95, 14.32], [0.0, 0.0, 14.51], [1.95, 1.95, 16.8], [0.0, 0.0, 16.99], [1.95, 1.95, 18.75], [1.95, 3.9, 18.78], [-0.0, 5.84, 18.78], [-0.01, 0.01, 20.76], [-1.94, 5.84, 20.73], [-2.02, 3.89, 22.68], [0.01, 2.02, 22.67], [1.93, 1.97, 22.67], [-0.01, 0.01, 24.64], [-1.94, 5.85, 24.62], [-0.0, 3.89, 6.67], [-1.94, 1.95, 6.87], [0.01, 3.9, 8.58], [-0.0, 1.95, 8.62], [-1.95, 3.89, 8.62], [-1.94, 1.95, 10.6], [-0.0, 3.89, 10.59], [0.0, 5.84, 12.53], [1.95, 3.9, 12.53], [0.0, 3.9, 12.55], [1.95, 5.84, 14.32], [0.0, 3.9, 14.51], [1.95, 5.84, 16.8], [0.0, 3.9, 16.99], [1.95, 5.84, 18.75], [-1.95, 3.9, 18.78], [-0.0, 1.95, 18.78], [-0.01, 3.9, 20.76], [-1.94, 1.95, 20.73], [2.03, 3.89, 22.67], [0.01, 5.76, 22.68], [-1.97, 1.97, 22.67], [-0.01, 3.91, 24.62], [1.96, 5.83, 24.62], [-0.0, 3.9, 44.53], [-0.01, 0.01, 44.25], [-1.94, 1.94, 44.5], [1.95, 1.95, 44.5], [0.01, 5.84, 42.57], [1.94, 5.85, 42.58], [1.94, 1.96, 42.59], [1.95, 3.9, 42.56], [-1.94, 3.9, 42.56], [0.0, 1.95, 42.55], [-0.01, 0.01, 40.52], [-0.02, 3.91, 40.51], [-1.93, 5.85, 40.54], [1.95, 5.84, 40.54], [0.02, 1.95, 38.57], [1.91, 1.96, 38.57], [1.91, 5.86, 38.57], [-1.91, 3.89, 38.59], [1.99, 3.89, 38.55], [0.02, 5.85, 38.56], [-0.01, 3.9, 36.55], [3.87, 3.9, 36.55], [-1.94, 1.96, 36.55], [-1.95, 5.84, 36.55], [0.02, 5.85, 34.54], [1.91, 5.86, 34.53], [1.91, 1.96, 34.53], [1.98, 3.89, 34.55], [-1.91, 3.89, 34.51], [0.02, 1.95, 34.53], [3.89, 3.9, 32.52], [-0.02, 3.9, 32.52], [1.96, 1.96, 32.52], [1.95, 5.84, 32.52], [0.02, 1.95, 30.54], [1.92, 1.96, 30.54], [1.92, 5.85, 30.54], [-1.93, 3.9, 30.55], [1.97, 3.9, 30.52], [0.01, 5.84, 30.53], [-0.01, 3.9, 28.55], [3.88, 3.91, 28.55], [-1.94, 1.96, 28.55], [-1.95, 5.84, 28.55], [0.01, 5.88, 26.55], [1.92, 5.87, 26.56], [1.92, 1.97, 26.57], [1.96, 3.89, 26.56], [-1.94, 3.89, 26.54], [0.01, 1.91, 26.55]], "relaxed_positions_A": [[3.89, 3.89, 6.67], [-1.94, 5.85, 6.87], [-3.89, 3.9, 8.58], [-0.0, 5.84, 8.62], [1.95, 3.89, 8.62], [-1.94, 5.85, 10.6], [3.89, 3.89, 10.59], [0.0, 1.95, 12.53], [-1.95, 3.9, 12.53], [0.0, 0.0, 12.55], [1.95, 1.95, 14.32], [0.0, 0.0, 14.51], [1.95, 1.95, 16.8], [0.0, 0.0, 16.99], [1.95, 1.95, 18.75], [1.95, 3.9, 18.78], [0.0, 5.84, 18.78], [-0.0, 0.0, 20.76], [-1.95, 5.84, 20.73], [-2.01, 3.89, 22.68], [0.0, 2.01, 22.68], [1.94, 1.96, 22.67], [-0.01, 0.01, 24.64], [-1.94, 5.85, 24.63], [-0.0, 3.89, 6.67], [-1.94, 1.95, 6.87], [0.01, 3.9, 8.58], [-0.0, 1.95, 8.62], [-1.95, 3.89, 8.62], [-1.94, 1.95, 10.6], [-0.0, 3.89, 10.59], [0.0, 5.84, 12.53], [1.95, 3.9, 12.53], [0.0, 3.9, 12.55], [1.95, 5.84, 14.32], [0.0, 3.9, 14.51], [1.95, 5.84, 16.8], [0.0, 3.9, 16.99], [1.95, 5.84, 18.75], [-1.95, 3.9, 18.78], [0.0, 1.95, 18.78], [-0.0, 3.9, 20.76], [-1.95, 1.95, 20.73], [2.02, 3.89, 22.68], [0.0, 5.78, 22.68], [-1.96, 1.95, 22.68], [-0.01, 3.9, 24.63], [1.95, 5.84, 24.63], [-0.0, 3.9, 44.55], [-0.01, 0.01, 44.27], [-1.93, 1.94, 44.52], [1.95, 1.95, 44.52], [0.01, 5.84, 42.58], [1.94, 5.85, 42.6], [1.94, 1.95, 42.6], [1.95, 3.9, 42.58], [-1.94, 3.9, 42.58], [0.01, 1.95, 42.57], [-0.01, 0.01, 40.53], [-0.02, 3.9, 40.53], [-1.93, 5.85, 40.55], [1.95, 5.84, 40.55], [0.03, 1.95, 38.59], [1.91, 1.96, 38.58], [1.91, 5.86, 38.58], [-1.91, 3.89, 38.6], [1.99, 3.89, 38.57], [0.03, 5.84, 38.58], [-0.01, 3.9, 36.57], [3.87, 3.9, 36.57], [-1.94, 1.96, 36.57], [-1.95, 5.83, 36.57], [0.03, 5.85, 34.56], [1.91, 5.86, 34.55], [1.91, 1.96, 34.55], [1.98, 3.89, 34.57], [-1.91, 3.89, 34.53], [0.03, 1.95, 34.54], [3.89, 3.9, 32.53], [-0.02, 3.9, 32.53], [1.96, 1.96, 32.53], [1.95, 5.83, 32.53], [0.01, 1.95, 30.55], [1.93, 1.96, 30.55], [1.93, 5.85, 30.55], [-1.94, 3.9, 30.56], [1.96, 3.9, 30.54], [0.01, 5.84, 30.54], [-0.01, 3.9, 28.56], [3.88, 3.9, 28.56], [-1.94, 1.95, 28.56], [-1.95, 5.84, 28.56], [0.0, 5.87, 26.56], [1.93, 5.85, 26.57], [1.93, 1.96, 26.57], [1.95, 3.89, 26.56], [-1.94, 3.89, 26.55], [0.0, 1.91, 26.56]], "largest_force_eV_per_A": 0.042}, "notes_on_the_results": {"warnings": ["The slab of BaSrTi₂O₆ carries a field, by which its levels are put 0.19 eV higher at the interface than in its middle. The values are less sure for that."]}, "run_times": ["structure search with the learned potential PET-MAD and D3 (98 atoms): 260 s on 16 vCPUs (AMD EPYC).", "r²SCAN+rVV10 potentials and edges of a bulk crystal in our DFT code, 2 runs (10 to 12 atoms): 9 to 10 s each on 16 vCPUs (AMD EPYC).", "HSE06 band edges of a bulk crystal in our DFT code, 2 runs (10 to 12 atoms): 11 to 14 s each on 16 vCPUs (AMD EPYC).", "r²SCAN+rVV10 relaxation of a slab in our DFT code, 5 runs (48 to 98 atoms): 59 to 473 s each on 16 vCPUs (AMD EPYC, Intel Xeon).", "r²SCAN+rVV10 single point of a slab in our DFT code, 5 runs (48 to 98 atoms): 22 to 116 s each on 16 vCPUs (AMD EPYC, Intel Xeon)."]}